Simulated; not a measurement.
{"formula": "FeNbS5", "space_group": "P2_1/m", "property": "phonon spectrum", "method": {"name": "harmonic phonons by finite displacements in r²SCAN+rVV10", "program": "The DFT code for the forces and phonopy 4.13 for the interpolation, with our own scripts for the force constants and sums", "known_error": "In our tests on crystals that r²SCAN makes magnetic metals, the highest optical frequency at Γ, without any longitudinal shift, was typically 4% from the measured one and at worst 19% (12 crystals), but it gave a stable ferromagnet (hcp Co) a large imaginary mode in two programs."}, "notes": ["The force constants are from frozen waves at 8 distinct wavevectors, on a superlattice that is at least 6 Å across. The softest waves were calculated again with more k-points.", "The electrons are smeared by 0.15 eV, which weakens any anomaly that comes from the Fermi surface.", "The sums over the modes are given whether or not the crystal survives to each temperature, and leave out anharmonicity, thermal expansion, the electrons' part and the spins' part.", "The k-points can move a metal's low modes far: in our tests a denser mesh raised one by half in one metal, and made a large imaginary one real in another.", "An instability that the Fermi surface causes between the calculated wavevectors could be missed, as could a weak one to a uniform strain.", "The Debye temperature is that of a Debye spectrum with the same mean frequency, and can lie far from the usual one, which rests on the sound waves.", "The dispersion's lines are in the reciprocal axes of the conventional cell, and run from Γ up to the wave that doubles the primitive cell. A point with * is interpolated, which is least sure for the lowest branches, and can make a real mode imaginary. On a superlattice under 10 Å across, a low mode with * can be off by half or more, as one was in our test of HfVGe.", "Wavevectors q are in the reciprocal axes of the conventional cell.", "The remaining notes are on the crystal's structure and ground state.", "Without a U, r²SCAN+rVV10 can turn an insulating sulfide or selenide with moments into a metal, as r²SCAN did GaV₄S₈ in our tests, though most such metals had no gap in HSE06 either.", "r²SCAN+rVV10 can give a metal moments that are too large, or that the real one lacks, and can choose the wrong order."], "caution": "Some of these results are doubtful; see the notes after them.", "structure": {"cell": {"a": 8.706, "b": 3.371, "c": 10.166, "beta": 116.69}, "sites": [["Fe", "2e", 0.0731, 0.25, 0.4137], ["Nb", "2e", 0.7751, 0.25, 0.8599], ["S", "2e", 0.0094, 0.25, 0.1301], ["S", "2e", 0.1426, 0.25, 0.6568], ["S", "2e", 0.3454, 0.25, 0.0257], ["S", "2e", 0.4648, 0.25, 0.2529], ["S", "2e", 0.733, 0.25, 0.5918]], "relaxed_in": "r²SCAN+rVV10", "starting_structure": "a guess, made by putting other elements into a known structure and scaling its cell"}, "values": {"has_imaginary_modes": false, "highest_frequency_cm-1": 527, "optical_frequencies_at_gamma_cm-1": [70, 72, 77, 83, 107, 108, 115, 135, 143, 160, 163, 189, 197, 198, 209, 213, 218, 219, 232, 241, 246, 264, 264, 275, 290, 294, 295, 296, 297, 297, 307, 323, 332, 343, 350, 369, 388, 521, 527], "frequencies_at_zone_boundary_cm-1": {"q = (0, 0, 1/2)": [26, 37, 38, 54, 59, 70, 96, 98, 104, 110, 128, 155, 155, 169, 188, 196, 204, 206, 213, 217, 220, 221, 242, 246, 264, 268, 268, 290, 292, 293, 297, 298, 301, 307, 324, 332, 340, 351, 370, 388, 523, 523], "q = (1/2, 0, 0)": [31, 40, 48, 65, 72, 76, 82, 100, 102, 121, 130, 137, 151, 159, 190, 197, 202, 203, 214, 216, 227, 233, 242, 244, 262, 264, 274, 289, 290, 294, 295, 296, 301, 305, 324, 331, 345, 347, 368, 389, 522, 524], "q = (1/2, 0, 1/2)": [33, 46, 49, 56, 57, 76, 96, 98, 105, 121, 134, 147, 148, 149, 190, 198, 202, 204, 214, 215, 226, 228, 243, 243, 264, 266, 272, 290, 292, 293, 296, 300, 301, 305, 321, 332, 347, 349, 370, 388, 524, 524], "q = (0, 1/2, 0)": [99, 99, 114, 114, 124, 124, 139, 139, 158, 158, 168, 168, 192, 192, 213, 213, 221, 221, 252, 252, 259, 259, 265, 265, 275, 275, 289, 289, 294, 294, 303, 303, 315, 315, 329, 329, 344, 344, 355, 355, 511, 511], "q = (0, 1/2, 1/2)": [102, 102, 110, 110, 126, 126, 141, 141, 154, 154, 168, 168, 192, 192, 214, 214, 225, 225, 251, 251, 256, 256, 264, 264, 275, 275, 287, 287, 297, 297, 303, 303, 315, 315, 328, 328, 343, 343, 355, 355, 511, 511], "q = (1/2, 1/2, 0)": [104, 104, 111, 111, 124, 124, 140, 140, 152, 152, 167, 167, 191, 191, 218, 218, 227, 227, 248, 248, 261, 261, 263, 263, 276, 276, 284, 284, 295, 295, 304, 304, 315, 315, 330, 330, 343, 343, 354, 354, 511, 511], "q = (1/2, 1/2, 1/2)": [105, 105, 107, 107, 129, 129, 140, 140, 152, 152, 168, 168, 190, 190, 214, 214, 231, 231, 247, 247, 252, 252, 270, 270, 278, 278, 285, 285, 295, 295, 303, 303, 316, 316, 327, 327, 343, 343, 354, 354, 511, 511]}, "dispersion_cm-1": {"(ζ, 0, 0)": {"ζ = 0": [0, 0, 0, 70, 72, 77, 83, 107, 108, 115, 135, 143, 160, 163, 189, 197, 198, 209, 213, 218, 219, 232, 241, 246, 264, 264, 275, 291, 294, 295, 296, 297, 297, 307, 323, 332, 343, 350, 369, 388, 521, 527], "ζ = 1/4*": [21, 25, 33, 66, 76, 77, 83, 103, 105, 117, 130, 142, 156, 161, 190, 198, 199, 207, 213, 217, 225, 231, 241, 245, 263, 264, 274, 290, 292, 294, 296, 297, 299, 307, 324, 331, 344, 349, 369, 388, 521, 525], "ζ = 1/2": [31, 40, 48, 65, 72, 76, 82, 100, 102, 121, 130, 137, 151, 159, 190, 197, 202, 203, 214, 216, 227, 233, 242, 244, 262, 264, 274, 289, 290, 294, 295, 296, 301, 305, 324, 331, 345, 347, 368, 389, 522, 524]}, "(0, ζ, 0)": {"ζ = 0": [0, 0, 0, 70, 72, 77, 83, 107, 108, 115, 135, 143, 160, 163, 189, 197, 198, 209, 213, 218, 219, 232, 241, 246, 264, 264, 275, 291, 294, 295, 296, 297, 297, 307, 323, 332, 343, 350, 369, 388, 521, 527], "ζ = 1/4*": [64, 71, 89, 91, 106, 116, 126, 130, 133, 141, 144, 150, 165, 168, 209, 219, 220, 229, 239, 240, 250, 252, 259, 260, 264, 274, 277, 283, 289, 290, 291, 295, 314, 318, 321, 324, 331, 339, 359, 374, 515, 519], "ζ = 1/2": [99, 99, 114, 114, 124, 124, 139, 139, 158, 158, 168, 168, 192, 192, 213, 213, 221, 221, 252, 252, 259, 259, 265, 265, 275, 275, 289, 289, 294, 294, 303, 303, 315, 315, 329, 329, 344, 344, 355, 355, 511, 511]}, "(0, 0, ζ)": {"ζ = 0": [0, 0, 0, 70, 72, 77, 83, 107, 108, 115, 135, 143, 160, 163, 189, 197, 198, 209, 213, 218, 219, 232, 241, 246, 264, 264, 275, 291, 294, 295, 296, 297, 297, 307, 323, 332, 343, 350, 369, 388, 521, 527], "ζ = 1/4*": [14, 22, 30, 57, 66, 80, 91, 101, 106, 114, 128, 149, 160, 165, 189, 196, 201, 208, 213, 218, 219, 227, 241, 246, 264, 266, 272, 290, 293, 294, 297, 297, 299, 307, 324, 332, 341, 351, 370, 388, 521, 525], "ζ = 1/2": [26, 37, 38, 54, 59, 70, 96, 98, 104, 110, 128, 155, 155, 169, 188, 196, 204, 206, 213, 217, 220, 221, 242, 246, 264, 268, 268, 290, 292, 293, 297, 298, 301, 307, 324, 332, 340, 351, 370, 388, 523, 523]}}, "density_of_states": {"bin_width_cm-1": 40, "percent_of_modes": [1, 4, 11, 13, 5, 12, 17, 18, 11, 3, 0, 0, 3, 1]}, "mean_frequency_cm-1": 238, "mean_frequency_by_element_cm-1": {"Fe": 164, "Nb": 212, "S": 258}, "debye_temperature_of_the_mean_frequency_K": 457, "widest_gap_cm-1": 122, "branch_groups": [{"branches": 40, "range_cm-1": [0, 389], "kinetic_energy_percent": {"S": 70, "Fe": 15, "Nb": 15}}, {"branches": 2, "range_cm-1": [511, 527], "kinetic_energy_percent": {"S": 97}}], "zero_point_energy_meV_per_atom": 44.3, "vibrational_free_energy_meV_per_atom": {"50 K": 44, "100 K": 42, "200 K": 29, "298 K": 6, "600 K": -103, "1000 K": -307}, "vibrational_entropy_J_per_K_mol_atoms": {"50 K": 1.9, "100 K": 7.0, "200 K": 17.8, "298 K": 26.1, "600 K": 42.4, "1000 K": 54.9}, "isochoric_heat_capacity_J_per_K_mol_atoms": {"50 K": 4.1, "100 K": 11.3, "200 K": 19.3, "298 K": 22.0, "600 K": 24.2, "1000 K": 24.7}, "isochoric_specific_heat_at_298_K_J_per_g_K": 0.499, "mean_on_site_force_constant_N_per_m": {"Fe": 111, "Nb": 304, "S": 146}, "rms_displacement_along_one_axis_at_298_K_Å": {"Fe": 0.109, "Nb": 0.082, "S": 0.099}, "rms_displacement_along_one_axis_at_0_K_Å": {"Fe": 0.049, "Nb": 0.035, "S": 0.051}, "rms_displacement_by_axis_at_298_K_Å": {"Fe": {"a": 0.117, "b": 0.097, "c": 0.104}, "Nb": {"a": 0.086, "b": 0.068, "c": 0.086}, "S": {"a": 0.103, "b": 0.091, "c": 0.102}}}, "ground_state": {"method": "r²SCAN+rVV10", "program": "dft", "energy_above_hull_meV_per_atom": 84, "magnetic_order": "antiferromagnetic"}, "notes_on_the_results": {"notes": ["The zone's boundary is listed only where a wave doubles the cell. The softest mode there has 60% of its kinetic energy on S, 26% on Fe and 14% on Nb.", "The displacements are rough, since they rest on long waves that slide layers, chains or molecules past one another.", "It's calculated as a metal, without LO–TO splitting, so if the real crystal has a gap, the top of each band of modes may be too low.", "The forces are those of its calculated antiferromagnetic order at 0 K."]}, "run_times": {"this_property": ["r²SCAN+rVV10 single point, 151 runs (spin-polarised): from 21 s (28 atoms, 72 k-points) to 4.2 min (56 atoms, 96 k-points) on 16 vCPUs, summing to 3.1 h.", "phonopy, phonon spectrum and thermal properties from given force constants (14 atoms): 2 s on 4 vCPUs (AMD EPYC).", "phonopy, phonon density of states from given force constants (14 atoms): 2 s on 4 vCPUs (AMD EPYC).", "phonopy, phonon dispersion from given force constants (14 atoms): 2 s on 4 vCPUs (AMD EPYC).", "Together these used 50 vCPU-hours."]}}